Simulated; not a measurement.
{"formula": "Sr5SiSb2", "space_group": "Pnma", "property": "orbital make-up of the electronic states", "method": {"name": "r²SCAN+rVV10, with Löwdin's projections of the states", "program": "our DFT code", "known_error": "In our tests on 61 crystals, our DFT code and VASP agreed within 0.05 eV on a centre and 1 point on a share nine times in ten, but another choice of orbitals often changes a share by 10 to 60% of itself, and typically moves a centre by 0.1 eV, or by 0.3 for an early metal's d and 0.7 for a metal's p."}, "notes": ["Our DFT code projects the states on free atoms' orbitals, made orthogonal by Löwdin's method, and our own script averages over energy, so counts and shares are approximate.", "A shell's centre is the mean energy of the middle 80% of its filled states, over all its element's atoms, and its marks are the means around their 10% and 90% points. Its count includes its share of the bonds, so a formally empty shell has one too.", "Energies are from the valence-band top, and states are counted down to −17 eV. A shell may have gaps between its marks, so its centre is a mean and needn't be a level. Weight in a distant band can pull a mark far out, and the centre too.", "The shares of the highest filled and the lowest empty state are means over any states that are degenerate with them. Those within 0.3 eV can differ, since a flatter band nearby can outweigh that state.", "The rest of the states lies in shells that aren't named, such as most elements' outer s, or in no orbital, as between the atoms. Most metals' empty p shells aren't projected on, so their neighbours' counts and shares take in part of that weight.", "The empty d shell of Sr is projected on for the shares, and not for the counts.", "The d shell of Sr is wide enough to take in part of the neighbours' states, so its weight in the filled states can be too high.", "These states are calculated without spin–orbit coupling, which would split Sb 5p.", "The remaining notes are on the crystal's structure and ground state.", "Without spin–orbit coupling, a narrow gap in r²SCAN+rVV10 of a compound of Sb, Te, Hg or Tl can be too wide as well as too narrow."], "structure": {"cell": {"a": 13.569, "b": 9.879, "c": 8.465}, "sites": [["Sr", "4c", 0.0002, 0.25, 0.0518], ["Sr", "4c", 0.194, 0.25, 0.6567], ["Sr", "4c", 0.2849, 0.25, 0.1792], ["Sr", "8d", 0.0835, 0.525, 0.3306], ["Si", "4c", 0.0066, 0.25, 0.4463], ["Sb", "8d", 0.1695, 0.0047, 0.9523]], "relaxed_in": "r²SCAN+rVV10", "starting_structure": "a guess, made by putting other elements into another crystal's structure, and relaxing or resizing it with learned potentials"}, "values": {"filled_shells": {"Si 3p": {"electrons_per_atom": 4.4, "centre_eV": -0.51, "lower_mark_eV": -1.5, "upper_mark_eV": -0.1}, "Sb 5s": {"electrons_per_atom": 1.8, "centre_eV": -8.21, "lower_mark_eV": -8.4, "upper_mark_eV": -7.6}, "Sb 5p": {"electrons_per_atom": 4.9, "centre_eV": -1.36, "lower_mark_eV": -2.3, "upper_mark_eV": -0.5}}, "shares_within_0.3_eV_of_the_valence_band_top_percent": {"Si 3p": 48, "Sr 4d": 30, "Sb 5p": 17, "the rest": 5}, "shares_within_0.3_eV_of_the_conduction_band_bottom_percent": {"Sr 4d": 64, "Si 3p": 4, "Sb 5p": 4, "the rest": 27}, "shares_of_the_highest_filled_state_percent": {"Si 3p": 36, "Sr 4d": 33, "Sb 5p": 29, "the rest": 3}, "shares_of_the_lowest_empty_state_percent": {"Sr 4d": 65, "Sb 5p": 7, "Si 3p": 1, "the rest": 28}}, "ground_state": {"method": "r²SCAN+rVV10", "program": "our DFT code", "energy_above_hull_meV_per_atom": 3, "magnetic_order": "none"}, "run_times": {"this_property": ["Our DFT code, r²SCAN+rVV10 single point with density of states, 2 runs (32 atoms, 36 k-points, 168-point k-mesh for the density of states): 2.6 to 3.2 min each on 16 vCPUs (AMD EPYC).", "Of these, the runs added for the analysis of the shells (methods run: r²SCAN+rVV10) used 52 vCPU-minutes.", "Of these, the runs added for the analysis of the band edges (methods run: r²SCAN+rVV10) used 42 vCPU-minutes.", "A calculation may also rest on runs that weren't added for it."]}}